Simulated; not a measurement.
{"formula": "CaRh6GeAs3", "space_group": "P-6m2", "property": "Bader charges", "method": {"name": "r²SCAN, with Bader's analysis of the density", "program": "our DFT code", "known_error": "In our tests on over 100 crystals, our DFT code's and VASP's mean charges of an element differed by 0.01 e in the median, and by about 0.3 e at most, in perchlorates, where our DFT code's match a calculation with all the electrons."}, "notes": ["Sites are numbered by element in the order of the structure's list, and are given only where an element's atoms differ by 0.05 e or more.", "A Bader charge is not an oxidation state: in a salt it's usually smaller, and in an alloy it also counts how the atoms share the space.", "Our own script averages the atoms' charges, and gives any maximum of the density on a bond between two like atoms of a non-metal or metalloid to those atoms.", "Electrons between the atoms, as in an electride, count as an atom's unless the density has a maximum there."], "values": {"mean_charges_e": {"Ca": 1.41, "Rh": -0.25, "Ge": 0.45, "As": -0.12}, "charges_of_unlike_sites_e": {"Rh1": -0.14, "Rh2": -0.37}, "mean_basin_volumes_Å3": {"Ca": 12.4, "Rh": 16.2, "Ge": 11.6, "As": 16.2}}, "structure": {"cell": {"a": 7.217, "c": 3.77}, "sites": [["Ca", "1a", 0, 0, 0], ["Rh", "3j", 0.536, 0.464, 0], ["Rh", "3k", 0.2002, 0.7998, 0.5], ["Ge", "1c", "1/3", "2/3", 0], ["As", "3k", 0.8114, 0.1886, 0.5]], "relaxed_in": "r²SCAN", "starting_structure": "a guess, made by putting other elements into another crystal's structure, and relaxing or resizing it with learned potentials"}, "ground_state": {"method": "r²SCAN", "program": "our DFT code", "energy_above_hull_meV_per_atom": 0, "magnetic_order": "none"}, "run_times": {"this_property": ["Our DFT code, r²SCAN single point with Bader charges (11 atoms, 637 k-points): 68 s on 4 vCPUs (Intel Xeon)."]}}